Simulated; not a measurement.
{"property": "local vibrational modes of a defect", "host": "α-quartz SiO₂", "formula": "SiO2", "defect": "C on a site of Si paired with a vacancy of Si", "symbol": "C_Si–v_Si", "charge": "0", "space_group_of_the_host": "P3_221", "series": ["Local modes of C on a site of Si paired with another defect, in α-quartz SiO₂", "Local modes of C_Si–v_Si in α-quartz SiO₂, by charge", "Local modes of C_Si–v_Si(0) across hosts"], "method": "Every value is calculated by DFT, and not measured, in the plane-wave PAW program VASP 6.6.1, and is in the meta-GGA r²SCAN unless it's under another method's name. The cell has 144 sites, on the lattice of r²SCAN in our DFT code, with one mean-value k-point, a cutoff of 500 eV and the PAW files C_GW_new, O_GW_new and Si. Each run began with a rough one in PBEsol. The form and spin that it starts from were the lowest at this charge in HSE06, in a search of many sites, shapes and spins in our DFT code, on an earlier build, in which this charge is stable for some Fermi levels. That leaves out states whose carrier spreads into the host's bands. Such a search misses a lower form in about 4% of cases. r²SCAN relaxed that start, and moved each light atom (C#2 and O#1) by ±0.02 Å along three axes. The other force constants began as the perfect supercell's in r²SCAN, with guessed springs for new bonds. Those that a local mode needs were then calculated, by further moves along it, until at least 95% of it lay along calculated moves. That analysis is by our own code. To compare methods, the GGAs PBEsol and RPBE were each set to relax the defect in that cell, and to move it there along the highest of those modes, up to three (only the highest of a degenerate set), allowing for a small change in their shape. All keep that one lattice. Each method's own would change its values. There is no dispersion term, spin–orbit coupling, temperature or zero-point expansion of the lattice.", "lab_check": "For modes of heavier atoms, r²SCAN passed a check against 45 measured lines in semiconductors, with none in an oxide. It found no mode for one. Its harmonic values of the rest were 2.0% off on average and 9% at worst, and its changes between defects in one host were 8% off, with the right sign in 269 of the 270 that were over 3%. HSE06 was about 2% off, and PBEsol and RPBE 3 to 4% too low. Over both H and heavier atoms, 45 isotope shifts were 4.6% off. Most of the measured lines were read in abstracts, reviews and tables, and no mode in a gap of the host's bands was among them.", "known_error": "Most defects' modes in such crystals differ by under 3% between this cell and a smaller one. But among those for which the smaller was given up, as here, they differed by up to 15%, and no cell larger than this one was tried. Harder PAW files at 950 eV changed 115 defects' modes by 0.5% on average and 7% at most. Moving every atom changed three defects' by at most 0.2%. A mode near a band's edge can count as local in one cell and not in another, and one can be missed if it's weakly localised, above all in a gap, or if it lies mostly on a displaced neighbour. Under 1,000 cm⁻¹ HSE06's values, which come from its forces, are now and then rough. ", "definitions": "A local mode here lies outside the perfect crystal's phonon bands (over 1% above their top, or in a gap and 2.5% clear of them), and has at least 30% of its kinetic energy on the light atoms and their neighbours. The defect's other atoms may have modes of their own, which are given apart, and only where they were calculated and lie over 2% above the bands. The point group is that of the atoms within about 3 Å of the defect, to 0.05 Å. Modes that it makes degenerate are given as one, at their mean, since the cell's shape and its k-points can split them, and can lower the point group too. Wavenumbers are harmonic unless they're called anharmonic, and are for each element's commonest isotope. Whether a mode shows in infrared absorption or Raman scattering isn't calculated. A light atom's force constants and own wavenumbers are with every other atom held, along its three principal axes, and aren't lines of a spectrum. Its quartiles are those of the wavenumbers among which its kinetic energy along that axis is shared once all atoms move. Inside the host's bands these are rough, since they rest mostly on the perfect crystal's force constants, and are no sharp lines. A small v is a vacancy.", "notes": ["A smaller cell, of 72 sites, doesn't hold all of the atoms that the defect displaces.", "In a cell of 72 sites with one k-point its structure, its electrons or its highest mode changed, so the methods aren't compared there, and HSE06 wasn't run.", "Its values may then still depend on the cell's size and the k-points."], "structure_in_r²SCAN": {"shape": "One O lies between the sites, with 2 O at 1.41 to 1.49 Å. One O lies between the sites, with 2 Si at 1.69 to 1.70 Å. One C lies 0.39 Å from a 4-fold site of Si, with 4 O at 1.36 to 1.47 Å. A 2-fold site of O is empty, 2.95 Å from the O, 1.71 Å from the O and 4.21 Å from the C. A 4-fold site of Si is empty, 1.55 Å from the O, 1.61 Å from the O and 3.21 Å from the C. A 2-fold site of O is empty, 2.59 Å from the O, 1.29 Å from the O and 4.27 Å from the C.", "point_group": "C1", "atoms_Å": {"O#1": "0.000 0.000 0.000", "C#2": "-1.652 -1.019 1.373", "O#3": "-2.485 -0.566 0.400", "O#4": "-1.643 -0.144 2.442", "O#5": "-1.902 -2.316 1.792", "O#6": "-0.313 -1.141 0.769", "O#7": "-0.193 -0.363 -1.430", "O#8": "1.151 -3.794 -2.705", "Si#9": "2.406 -3.021 -1.887", "O#10": "-1.604 0.031 -3.495", "Si#11": "-2.746 -3.141 2.955", "Si#12": "-3.891 -1.010 -0.296", "Si#13": "-0.634 0.928 3.178", "O#14": "-1.576 1.985 3.980"}, "largest_force_left_eV/Å": 0.01}, "electrons_in_r²SCAN": {"net_spin_μB": 0, "least_gap_within_one_spin_at_the_k_point_eV": 4.3, "energies_of_other_net_spins_above_it_unrelaxed_eV": {"2 μB": 3.17}}, "top_of_the_host's_phonon_bands_in_r²SCAN": "1226 cm⁻¹, from the force constants of a perfect cell of 144 sites. Those lack the long-range field of the longest longitudinal optical waves, which may lie higher, or in a gap. Without that field a gap among the optical bands can also close, and a mode in it then isn't listed.", "local_modes": [{"r²SCAN_wavenumber_cm⁻¹": 1017, "degeneracy": 1, "lies": "in the gap between the host's phonon bands, from 861 to 1062 cm⁻¹", "shares_of_its_kinetic_energy": {"C#2": 0.32, "O#14": 0.26, "O#4": 0.09, "Si#13": 0.03}, "moves_for_a_longest_of_1": {"O#1": "0.05 0.02 -0.03", "C#2": "-0.31 -0.87 -0.39", "O#3": "0.13 0.07 0.07", "O#4": "0.12 0.34 0.28", "O#5": "0.05 0.18 -0.01", "O#6": "-0.05 0.09 0.03", "O#8": "-0.01 -0.03 -0.04", "Si#11": "0.08 -0.01 0.01", "Si#13": "0.10 -0.15 -0.07", "O#14": "-0.28 0.57 0.44"}, "changes_of_bonds_with_those_moves": {"C#2–O#3": -0.29, "C#2–O#4": 1.28, "C#2–O#5": -0.93}, "direction_of_C#2's_move": "67° from the c axis", "isotopes_in_r²SCAN": [{"change": "¹³C in place of ¹²C at C#2", "wavenumber_cm⁻¹": 1002, "shift_cm⁻¹": -14.7}, {"change": "¹⁸O in place of ¹⁶O at O#14", "wavenumber_cm⁻¹": 996, "shift_cm⁻¹": -20.2}], "by_method_cm⁻¹": {"r²SCAN": 1017, "PBEsol": 1004, "RPBE": 975}, "methods'_range_as_%_of_their_mean": 4.2}, {"r²SCAN_wavenumber_cm⁻¹": 972, "degeneracy": 1, "lies": "in the gap between the host's phonon bands, from 861 to 1062 cm⁻¹", "shares_of_its_kinetic_energy": {"C#2": 0.32, "O#6": 0.18, "O#5": 0.16, "O#3": 0.1, "O#1": 0.08, "Si#12": 0.04, "O#4": 0.03}, "moves_for_a_longest_of_1": {"O#1": "0.05 0.42 -0.09", "C#2": "-0.90 0.19 0.40", "O#3": "-0.34 -0.13 -0.32", "O#4": "0.25 0.03 0.06", "O#5": "0.38 0.32 -0.37", "O#6": "0.26 -0.57 0.16", "O#7": "-0.01 -0.12 -0.04", "Si#11": "-0.06 -0.07 0.13", "Si#12": "0.20 0.04 0.12", "Si#13": "-0.08 -0.06 -0.02"}, "changes_of_bonds_with_those_moves": {"C#2–O#4": -0.36, "C#2–O#5": -0.58, "C#2–O#6": 1.21, "O#1–O#6": 0.89}, "direction_of_C#2's_move": "67° from the c axis", "isotopes_in_r²SCAN": [{"change": "¹³C in place of ¹²C at C#2", "wavenumber_cm⁻¹": 963, "shift_cm⁻¹": -9.4}, {"change": "¹⁸O in place of ¹⁶O at O#1", "wavenumber_cm⁻¹": 969, "shift_cm⁻¹": -3.5}], "by_method_cm⁻¹": {"r²SCAN": 972, "PBEsol": 960, "RPBE": 931}, "methods'_range_as_%_of_their_mean": 4.3}, {"r²SCAN_wavenumber_cm⁻¹": 942, "degeneracy": 1, "lies": "in the gap between the host's phonon bands, from 861 to 1062 cm⁻¹", "shares_of_its_kinetic_energy": {"C#2": 0.22, "O#7": 0.16, "O#6": 0.11, "O#5": 0.06, "O#3": 0.06, "O#4": 0.06, "O#1": 0.05, "Si#13": 0.03, "Si#11": 0.02}, "moves_for_a_longest_of_1": {"O#1": "-0.09 -0.39 -0.17", "C#2": "-0.62 0.06 0.78", "O#3": "0.46 0.09 -0.01", "O#4": "0.32 0.32 0.04", "O#5": "-0.12 -0.44 0.11", "O#6": "0.17 0.39 -0.45", "O#7": "0.21 -0.25 0.68", "O#8": "0.05 0.08 0.08", "Si#9": "-0.01 -0.04 -0.04", "Si#11": "0.10 0.15 -0.12", "Si#12": "-0.17 -0.05 -0.06", "Si#13": "-0.18 -0.15 -0.09"}, "changes_of_bonds_with_those_moves": {"C#2–O#4": -0.41, "C#2–O#5": 0.18, "C#2–O#6": 1.2, "O#1–O#6": -0.84, "O#1–O#7": -0.89}, "direction_of_C#2's_move": "38° from the c axis", "isotopes_in_r²SCAN": [{"change": "¹³C in place of ¹²C at C#2", "no_value": "It then mixes with other modes, or no longer counts as local."}, {"change": "¹⁸O in place of ¹⁶O at O#1", "wavenumber_cm⁻¹": 940, "shift_cm⁻¹": -2.1}], "by_method_cm⁻¹": {"r²SCAN": 942, "PBEsol": 913, "RPBE": 898}, "methods'_range_as_%_of_their_mean": 4.9}, {"r²SCAN_wavenumber_cm⁻¹": 909, "degeneracy": 1, "lies": "in the gap between the host's phonon bands, from 861 to 1062 cm⁻¹, but so near them that the longest longitudinal optical waves, which the cell lacks, may reach it", "shares_of_its_kinetic_energy": {"O#1": 0.19, "O#7": 0.17, "O#3": 0.12, "O#6": 0.1, "Si#12": 0.08, "C#2": 0.07, "O#5": 0.06, "O#4": 0.06, "Si#13": 0.04, "Si#11": 0.03}, "moves_for_a_longest_of_1": {"O#1": "0.30 0.94 0.18", "C#2": "0.17 0.00 0.70", "O#3": "0.73 0.21 0.18", "O#4": "0.25 0.47 0.15", "O#5": "-0.22 -0.50 0.14", "O#6": "-0.36 -0.60 0.20", "O#7": "-0.27 0.12 -0.90", "O#10": "-0.02 -0.05 -0.03", "Si#11": "0.11 0.19 -0.17", "Si#12": "-0.43 -0.12 -0.22", "Si#13": "-0.19 -0.20 -0.20", "O#14": "0.01 -0.05 -0.03"}, "changes_of_bonds_with_those_moves": {"C#2–O#4": -0.13, "C#2–O#5": 0.37, "C#2–O#6": -0.23, "O#1–O#6": 1.41, "O#1–O#7": 1.32}, "isotopes_in_r²SCAN": [{"change": "¹³C in place of ¹²C at C#2", "wavenumber_cm⁻¹": 905, "shift_cm⁻¹": -3.6}, {"change": "¹⁸O in place of ¹⁶O at O#1", "wavenumber_cm⁻¹": 900, "shift_cm⁻¹": -8.5}]}, {"r²SCAN_wavenumber_cm⁻¹": 888, "degeneracy": 1, "lies": "in the gap between the host's phonon bands, from 861 to 1062 cm⁻¹, but so near them that the longest longitudinal optical waves, which the cell lacks, may reach it", "shares_of_its_kinetic_energy": {"O#5": 0.17, "O#8": 0.15, "O#4": 0.14, "C#2": 0.13, "Si#11": 0.1, "Si#13": 0.08, "O#1": 0.03, "O#3": 0.03, "Si#12": 0.02}, "moves_for_a_longest_of_1": {"O#1": "0.17 0.35 -0.11", "C#2": "-0.82 -0.57 0.07", "O#3": "-0.19 0.28 -0.19", "O#4": "-0.28 -0.56 -0.63", "O#5": "-0.32 -0.50 0.76", "O#6": "0.13 -0.07 0.11", "O#7": "-0.03 -0.09 -0.03", "O#8": "-0.42 -0.61 -0.56", "Si#9": "0.19 0.09 0.04", "Si#11": "0.33 0.30 -0.37", "Si#12": "0.19 -0.01 0.19", "Si#13": "0.23 0.34 0.30", "O#14": "0.08 -0.06 -0.05"}, "changes_of_bonds_with_those_moves": {"C#2–O#4": -0.53, "C#2–O#6": 0.8, "O#1–O#6": 0.47}, "isotopes_in_r²SCAN": [{"change": "¹³C in place of ¹²C at C#2", "no_value": "It then mixes with other modes, or no longer counts as local."}, {"change": "¹⁸O in place of ¹⁶O at O#1", "wavenumber_cm⁻¹": 885, "shift_cm⁻¹": -2.6}]}], "light_atoms_in_r²SCAN": [{"atom": "C#2", "neighbours_Å": {"O#3": 1.358, "O#4": 1.381, "O#5": 1.386, "O#6": 1.474}, "principal_axes": [{"axis": "0.49 -0.37 0.79", "force_constant_eV/Å²": 45.9, "own_wavenumber_cm⁻¹": 1020, "quartiles_cm⁻¹": [910, 1070, 1200]}, {"axis": "0.31 0.92 0.24", "force_constant_eV/Å²": 41.5, "own_wavenumber_cm⁻¹": 970, "quartiles_cm⁻¹": [890, 1020, 1080]}, {"axis": "0.82 -0.13 -0.56", "force_constant_eV/Å²": 32.9, "own_wavenumber_cm⁻¹": 863, "quartiles_cm⁻¹": [790, 940, 970]}]}, {"atom": "O#1", "neighbours_Å": {"O#6": 1.411, "O#7": 1.488}, "angle_between_them_°": 107, "principal_axes": [{"axis": "0.35 0.92 0.19", "force_constant_eV/Å²": 28.0, "own_wavenumber_cm⁻¹": 690, "quartiles_cm⁻¹": [290, 740, 910]}, {"axis": "0.06 0.19 -0.98", "force_constant_eV/Å²": 16.8, "own_wavenumber_cm⁻¹": 534, "quartiles_cm⁻¹": [270, 560, 660]}, {"axis": "0.93 -0.36 -0.01", "force_constant_eV/Å²": 5.68, "own_wavenumber_cm⁻¹": 311, "quartiles_cm⁻¹": [210, 260, 320]}]}], "bonds_by_method_Å": {"mean from C#2 to O#3, O#4 and O#5": {"r²SCAN": 1.375, "PBEsol": 1.376, "RPBE": 1.387}, "O#1–O#6": {"r²SCAN": 1.411, "PBEsol": 1.394, "RPBE": 1.413}}, "host_crystal": {"primitive_cell_Å": ["4.9192 0.0000 0.0000", "-2.4596 4.2602 0.0000", "0.0000 0.0000 5.4160"], "supercell_matrices": {"144 sites": [[-2, 1, 0], [-2, -3, 0], [2, 1, 2]]}}, "run_times": ["r²SCAN relaxation, force constants and local modes, in VASP, in the main cell (143 atoms): 9,399 s on 32 vCPUs (AMD EPYC).", "r²SCAN relaxation and displacements, in VASP, in the small cell (71 atoms): 2,986 s on 16 vCPUs (Intel Xeon).", "PBEsol relaxation and displacements, in VASP, in the main cell (143 atoms): 2,902 s on 16 vCPUs (Intel Xeon).", "RPBE relaxation and displacements, in VASP, in the main cell (143 atoms): 2,695 s on 16 vCPUs (AMD EPYC).", "r²SCAN single point at another spin, in VASP, in the main cell (143 atoms): 348 s on 32 vCPUs (AMD EPYC)."]}